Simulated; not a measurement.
{"material": "P6₃/mcm Hf₅Al₃N(10-10) on Fm-3m K₂Te(110)", "family": "metals on semiconductors and insulators", "design": {"substrate": "K2Te", "film": "Hf5Al3N", "fit": 1}, "method": "One abrupt interface between two stoichiometric slabs in vacuum, at 0 K, with the film strained to the substrate. Indices are on the axes of each space group's standard setting. Each crystal was relaxed beforehand in r²SCAN+rVV10 in VASP. The learned potential PET-MAD ranked its faces and endings, and with D3 chose the arrangement, and but for magnetic metals and some other magnets set the film's thinning and inner displacements and each slab's far face, which DFT holds as they are. r²SCAN+rVV10 in our DFT code (PAW, 480 eV, dipole correction) relaxed up to 6 Å on each side of the interface, and the same atoms of each slab alone, for up to three pairs of endings. The values are those of the pair with the highest work of separation less the cost of its two cuts, which is the potential's less what the bare slabs gain in DFT. Band edges are those of the unstrained bulk crystals in HSE06, plus any spin–orbit shift from r²SCAN in VASP, lined up by the atoms' potentials in each slab's middle, and followed to the interface along any field there.", "check_against_measurements": {"summary": "The barriers were compared with published measurements on 249 pairs, whatever face was measured and with a pair's two barriers related by its measured gap, and were 0.45 eV off for electrons and 0.53 for holes (root mean square), with the largest misses on wide gaps. Their differences between two substrates under one metal beat predicting none, though for electrons only narrowly without the gaps of over 5 eV, but those between two metals on one substrate didn't: they were 0.44 eV off against 0.38, though 70% of those measured at 0.2 eV or more had the right sign. The works were compared with those of 62 pairs, mostly from liquid drops on ceramics or glass and then raised by 28% (the median by which the solid metals' calculated surface energies exceed their liquids' measured surface tensions), and were 0.76 J/m² too high on average, most of all on nitrides, SiC and diamond, and their differences were worse than predicting none (1.04 against 0.54 J/m²). The dipole is unchecked. Where two metals' barriers were calculated to differ by 0.65 eV or more, the measured difference was typically a third of that, so a ranking of metals is the calculation's, and may not hold in real contacts. The 25 electron barriers that were calculated at 0.6 eV or less, with 1.5 eV or more for holes, were 0.5 eV too low on average. About a fifth of the library was added after this comparison: most of its magnets, ordered alloys and semimetals, every crystal of over 24 atoms, and those with Pr, Nd or a noble gas. Eleven electron barriers with those metals, seven of them Cr's, were then 0.77 eV off, or 0.43 without Cr on BN, which was 2.2 eV too low. Three more were stopped unfinished.", "properties": {"electron barrier": {"bar": "missed, with an error in a change of substrate of 0.63 eV, against a bar of 0.40 and 1.31 for predicting no change", "least_change_taken_as_resolved": "0.65 eV"}, "hole barrier": {"bar": "missed, with an error in a change of substrate of 0.80 eV, against a bar of 0.40 and 1.71 for predicting no change", "least_change_taken_as_resolved": "0.8 eV"}}, "failed": {"a barrier's change between two metals on one substrate": "an error of 0.44 eV, against a bar of 0.40 and 0.38 for predicting no change", "work of separation": "an error in a change of 1.04 J/m², against a bar of 0.45 and 0.54 for predicting no change"}}, "known_limit": "Against measurements of liquid metals on crystals with a gap, this method's works of separation did worse than predicting no change. They are those of ideal, clean faces, and can be many times the measured ones, above all on diamond, SiC and nitrides. Our DFT code often warns that a k-mesh, which is shifted off Γ, lacks the crystal's symmetry. For 107 bulk crystals with that warning, the HSE06 gaps were within 0.1 eV of VASP's. Its effect on the slabs is untested.", "warnings": ["Nothing tests how far the two crystals would react in time, or whether this interface could be grown. Other faces, endings or oxygen contents can give very different values."], "caution": "Some of these results are doubtful; see the notes after them.", "substrate": {"formula": "K2Te", "space_group": "Fm-3m", "lattice_lengths_A": [8.131, 8.131, 8.131], "face": "(110)", "cells_in_the_ending": 1, "outer_planes_before_relaxing": "K₂Te, K₂Te at 2.9 Å", "on_the_relaxed_bare_face": "each element's outermost atom lies at a depth of 0.0 Å for K and 0.1 Å for Te", "hse06_gap_eV": 2.78, "r2scan_rvv10_gap_without_spin_orbit_coupling_eV": 2.53, "spin_orbit_coupling_included": true, "bare_ionisation_energy_eV": 4.56, "bare_electron_affinity_eV": 1.78}, "film": {"formula": "Hf5Al3N", "space_group": "P6_3/mcm", "lattice_lengths_A": [8.031, 8.031, 5.629], "face": "(10-10)", "cells_in_the_ending": 1, "outer_planes_before_relaxing": "Al₂, Hf₂ at 0.5 Å, Hf₂ at 1.2 Å, Hf₂Al₂N₂ at 2.8 Å", "on_the_relaxed_bare_face": "each element's outermost atom lies at a depth of 0.0 Å for Al, 0.6 Å for Hf and 2.8 Å for N", "note": "The lattice lengths are the unstrained crystal's, and the bare levels the strained film's.", "bare_work_function_eV": 4.74}, "fit": "1 cell of Hf₅Al₃N(10-10) on 1 of K₂Te(110), with [0001] along [1-10], in 46.8 Å² and 57 atoms; the film is strained by +2.1% and +1.2% in the plane and −0.9% along its normal", "values": {"electron_barrier_eV": 0.09, "hole_barrier_eV": 2.69, "work_of_separation_J_per_m2": 0.75, "shortest_distance_across_A": 2.88, "interface_dipole_eV": 2.87}, "standard_errors": {"electron_barrier_eV": 0.2, "hole_barrier_eV": 0.2, "interface_dipole_eV": 0.2}, "definitions": {"electron_barrier_eV": "The substrate's conduction edge less the Fermi level.", "hole_barrier_eV": "The Fermi level less the substrate's valence edge.", "work_of_separation_J_per_m2": "The energy to part the interface into two relaxed slabs, with the film still strained.", "shortest_distance_across_A": "The shortest distance between an atom of the substrate and one of the film.", "interface_dipole_eV": "How far joining raises the film's levels against the substrate's, from where a common vacuum level puts them.", "standard_errors": "Rough allowances for tied endings, a field in a slab, charge in r²SCAN's bands or a semimetal's gap on the k-mesh. They aren't statistical, and leave out the method's own error."}, "search": ["the learned potential PET-MAD, with D3's dispersion, relaxed 32 placings, and has a work of separation of 0.97 J/m² for this one", "K₂Te ends, before relaxing and in one cell of its face, in K₂Te, K₂Te at 2.9 Å", "Hf₅Al₃N ends, before relaxing and in one cell of its face, in Al₂, Hf₂ at 0.5 Å, Hf₂ at 1.2 Å, Hf₂Al₂N₂ at 2.8 Å"], "other_endings": [], "bonding": "shortest distance across 2.88 Å (Al–Te, the film's atom first); contacts within 1.17 times their covalent radii and 0.7 Å of both atoms' shortest: Al–Te 2.1 per nm² at 2.88 Å, Hf–Te 4.3 per nm² at 3.17–3.19 Å, Al–K 4.3 per nm² at 3.32–3.60 Å, Hf–K 2.1 per nm² at 3.60 Å", "structure": {"cell_A": [[5.75, 0.0, 0.0], [0.0, 8.131, 0.0], [0.0, 0.0, 46.08]], "symbols": "K K Te K K Te K K Te K K Te K K Te K K Te K K Te Al Al Hf Hf Hf Hf Hf Hf Al Al N N Hf Hf Hf Hf Al Al Al Al Hf Hf Hf Hf Hf Hf Al Al N N Hf Hf Hf Hf Al Al", "substrate_atoms": 21, "positions_from_the_learned_potential_A": [[2.87, 1.87, 6.93], [2.87, 6.26, 6.93], [5.74, 8.13, 7.0], [5.75, 6.09, 9.76], [5.75, 2.04, 9.76], [2.87, 4.07, 9.67], [2.87, 2.03, 12.59], [2.87, 6.1, 12.59], [0.0, 0.0, 12.59], [0.0, 6.1, 15.46], [0.0, 2.03, 15.46], [2.87, 4.07, 15.46], [2.87, 2.03, 18.34], [2.87, 6.1, 18.34], [0.0, 0.0, 18.34], [0.01, 6.15, 21.23], [5.75, 2.16, 21.04], [2.88, 4.1, 21.18], [2.92, 1.63, 23.56], [2.92, 5.72, 24.27], [0.06, 8.03, 24.4], [2.93, 7.04, 39.15], [0.06, 2.13, 39.15], [4.38, 4.6, 38.55], [1.5, 4.58, 38.53], [0.06, 7.75, 37.78], [2.94, 1.43, 37.78], [2.94, 6.81, 36.3], [0.08, 2.36, 36.3], [2.96, 3.77, 36.26], [0.06, 5.4, 36.26], [4.38, 0.52, 36.26], [1.51, 0.52, 36.26], [2.95, 1.42, 34.7], [0.07, 7.76, 34.7], [4.38, 4.59, 33.98], [1.51, 4.59, 33.99], [0.07, 2.17, 33.49], [2.94, 7.0, 33.48], [2.94, 2.94, 32.18], [0.07, 6.24, 32.18], [4.38, 0.52, 31.69], [1.51, 0.52, 31.67], [0.07, 3.7, 30.96], [2.95, 5.49, 30.97], [2.94, 2.74, 29.39], [0.08, 6.45, 29.36], [2.96, 7.85, 29.38], [0.06, 1.33, 29.4], [4.38, 4.59, 29.41], [1.5, 4.59, 29.41], [2.94, 5.49, 27.9], [0.07, 3.65, 27.88], [4.38, 0.57, 27.06], [1.5, 0.53, 27.09], [0.04, 6.11, 26.6], [2.92, 2.96, 26.61]], "relaxed_positions_A": [[2.87, 1.87, 6.93], [2.87, 6.26, 6.93], [5.74, 8.13, 7.0], [5.75, 6.09, 9.76], [5.75, 2.04, 9.76], [2.87, 4.07, 9.67], [2.87, 2.03, 12.59], [2.87, 6.1, 12.59], [0.0, 0.0, 12.59], [0.0, 6.1, 15.46], [0.0, 2.03, 15.46], [2.87, 4.07, 15.46], [2.87, 2.03, 18.34], [2.87, 6.1, 18.34], [0.0, 0.0, 18.34], [0.02, 6.12, 21.3], [5.77, 2.14, 21.13], [2.89, 4.09, 21.13], [2.92, 1.62, 23.58], [2.92, 5.67, 24.3], [0.05, 7.94, 24.35], [2.92, 7.06, 39.17], [0.05, 2.15, 39.17], [4.37, 4.61, 38.57], [1.5, 4.59, 38.55], [0.06, 7.76, 37.8], [2.94, 1.44, 37.8], [2.93, 6.82, 36.31], [0.07, 2.38, 36.32], [2.95, 3.78, 36.28], [0.05, 5.42, 36.28], [4.37, 0.53, 36.28], [1.5, 0.54, 36.28], [2.94, 1.43, 34.72], [0.06, 7.78, 34.72], [4.37, 4.6, 34.0], [1.5, 4.6, 34.0], [0.07, 2.19, 33.5], [2.93, 7.02, 33.5], [2.93, 2.96, 32.19], [0.06, 6.25, 32.2], [4.37, 0.54, 31.7], [1.5, 0.54, 31.69], [0.06, 3.7, 30.97], [2.94, 5.52, 30.98], [2.93, 2.78, 29.41], [0.07, 6.45, 29.39], [2.95, 7.89, 29.4], [0.05, 1.32, 29.39], [4.38, 4.61, 29.39], [1.49, 4.61, 29.39], [2.94, 5.55, 27.89], [0.06, 3.67, 27.89], [4.36, 0.5, 27.08], [1.51, 0.5, 27.1], [0.05, 6.14, 26.59], [2.93, 2.93, 26.64]], "largest_force_eV_per_A": 0.019}, "notes_on_the_results": {"warnings": ["The Fermi level has reached r²SCAN's own conduction band, whose carriers hold it back, so the barriers are less sure. The edges are read just behind the relaxed atoms."]}, "run_times": ["structure search with the learned potential PET-MAD and D3 (57 atoms): 225 s on 16 vCPUs (AMD EPYC).", "r²SCAN+rVV10 potentials and edges of a bulk crystal in our DFT code (3 atoms): 7 s on 16 vCPUs (AMD EPYC).", "HSE06 band edges of a bulk crystal in our DFT code (3 atoms): 6 s on 16 vCPUs (AMD EPYC).", "r²SCAN+rVV10 relaxation of a slab in our DFT code, 3 runs (21 to 57 atoms): 13 to 391 s each on 16 vCPUs (AMD EPYC, Intel Xeon).", "r²SCAN+rVV10 single point of a slab in our DFT code, 3 runs (21 to 57 atoms): 24 to 194 s each on 16 vCPUs (AMD EPYC, Intel Xeon)."]}